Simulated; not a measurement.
{"formula": "Cs5PaS5", "space_group": "C2", "property": "effective masses", "method": {"name": "r²SCAN+rVV10 without spin–orbit coupling or phonons, as the bare bands' conductivity masses, averaged over each edge's carriers at 300 K", "program": "The DFT code and BoltzTraP2 26.3.1"}, "notes": ["A carrier's mass is the harmonic mean over directions.", "The distance to the next band is the least at one k-point, among the states within 0.1 eV of the edge.", "A density-of-states mass gives the effective density of states at 300 K, and can lie under the conductivity mass where a band isn't parabolic.", "Values are capped at 50 mₑ. A heavier mass is only rough, and the interpolation's noise can make it far too light.", "In reality an actinide's 5f bands are much changed by spin–orbit coupling and by correlation, which are left out, so the figures for any edge that is made of them are only a rough guide.", "Coordinates of k are in the reciprocal axes of the conventional cell.", "The remaining notes are on the crystal's structure and ground state.", "Few compounds of Pa have been made, so a missing competing phase is likelier than usual.", "The gap in r²SCAN+rVV10 is typically 20 to 30% too narrow, by our tests.", "With spin–orbit coupling a gap in r²SCAN+rVV10 is usually too narrow, so it needn't be nearer the real one than the gap without."], "caution": "Some of these results are doubtful; see the notes after them.", "values": {"electron_mass_mₑ": "over 50", "electron_masses_by_direction_mₑ": {"along b": 28, "at 2° from c": "over 50", "at 2° from the normal to the bc plane": "over 50"}, "electron_density_of_states_mass_mₑ": 18, "effective_density_of_conduction_states_at_300_K_per_cm3": 1.9e+21, "conduction_bottom_at": "zone-boundary point k = (1, 0, 0)", "distance_to_the_next_conduction_band_eV": 0.03, "hole_mass_mₑ": 4.2, "hole_masses_by_direction_mₑ": {"at 2° from c": 1.5, "at 2° from the normal to the bc plane": 20, "along b": "over 50"}, "hole_density_of_states_mass_mₑ": 9.8, "effective_density_of_valence_states_at_300_K_per_cm3": 7.7e+20, "valence_top_at": "near k = (0.56, 0.24, −0.49)", "distance_to_the_next_valence_band_eV": 0.26}, "structure": {"cell": {"a": 15.334, "b": 6.575, "c": 8.933, "beta": 110.38}, "sites": [["Cs", "2a", 0, 0, 0], ["Cs", "4c", 0.168, 0.6192, 0.3171], ["Cs", "4c", 0.2014, 0.6504, 0.8081], ["Pa", "2b", 0, 0.183, 0.5], ["S", "2b", 0, 0.5745, 0.5], ["S", "4c", 0.129, 0.1212, 0.3757], ["S", "4c", 0.1292, 0.1536, 0.7861]], "relaxed_in": "r²SCAN+rVV10", "starting_structure": "a guess, made by putting other elements into another crystal's structure, and relaxing or resizing it with learned potentials"}, "ground_state": {"method": "r²SCAN+rVV10", "program": "dft", "energy_above_hull_meV_per_atom": 5, "magnetic_order": "none"}, "notes_on_the_results": {"notes": ["Electrons, whose edge lies at the zone-boundary point k = (1, 0, 0): 27.9 mₑ along b, 76 at 2° from c and 130 at 2° from the normal to the bc plane, with a harmonic mean of 53. Their density-of-states mass, with all bands and valleys, is 18.1 mₑ. At the edge's own wavevector, the next band lies 0.25 eV higher. Among the states within 0.1 eV of the edge, that vertical distance falls to about 0.03 eV.", "Holes, whose edge lies at a point near k = (0.56, 0.24, −0.49): 1.52 mₑ at 2° from c, 19.5 at 2° from the normal to the bc plane and 230 along b, with a harmonic mean of 4.20. Their density-of-states mass, with all bands and valleys, is 9.80 mₑ. At the edge's own wavevector, the next band lies 0.41 eV lower. Among the states within 0.1 eV of the edge, that vertical distance falls to about 0.26 eV.", "HSE06 puts the conduction bottom at Γ, so the electrons' masses may differ from these.", "The remaining notes are on the crystal's structure and ground state.", "The crystal's relaxation moved far from the starting structure."], "on_the_method": {"known_error": "We have no test on bands as narrow as its electrons' and holes', whose masses depend strongly on the functional, and whose real carriers often hop as small polarons."}}, "run_times": {"this_property": ["r²SCAN+rVV10 single point with band energies, 5 runs (11 atoms, 30 k-points): from 10 s (bands at 40 k-points) to 27 s (bands at 320 k-points) on 16 vCPUs, summing to 95 s.", "r²SCAN+rVV10 single point with band energies (11 atoms, 30 k-points, bands at 1 k-point): 7 s on 4 vCPUs (AMD EPYC).", "BoltzTraP2, band interpolation and Boltzmann transport (11 atoms, 9 bands, 363 irreducible k-points): 6 s on 4 vCPUs (AMD EPYC).", "Together these used 26 vCPU-minutes."]}}